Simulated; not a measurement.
{"property": "how strain changes a point defect's energies", "host": "wurtzite GaN", "formula": "GaN", "defect": "Be on a site of Ga paired with F on a site of N", "symbol": "Be_Ga–F_N", "method": "Plane-wave PAW DFT, in a supercell of 156 sites with one k-point away from Γ, Gaussian smearing of 0.01 eV and no symmetry, at 0 K and without vibrations, dispersion or spin–orbit coupling. Each charge starts from its own lowest site, structure and spin, which a search of many sites, rebonded shapes and random moves had found in r²SCAN and HSE06, without strain and with an older build. HSE06 relaxed the atoms to 0.005 eV/Å without strain, and to 0.01 at each strain of the series. DD-r²SCAN and r²SCAN each moved the atoms again, without strain. Each method has its own lattice and elastic constants, and its cutoff's middle is 510 eV in HSE06, 570 eV in DD-r²SCAN and 570 eV in r²SCAN. DD-r²SCAN is a dielectric-dependent global hybrid on r²SCAN, whose 18.4% of exact exchange is the inverse of r²SCAN's optical permittivity. G₀W₀ gives only the slope of the host's gap, on r²SCAN's orbitals and lattice and among 6×6×2 k-points, and warned that its gap or screening isn't converged. Each relaxed cell was searched for lower electronic states. A strained one starts from the unstrained structure and magnetic order, so another form may come lower under strain. Dipoles come from the stress less the perfect supercell's, averaged over the defect's own symmetry. Charged formation energies have Kumagai and Oba's correction, with r²SCAN's static permittivity and its slope in the strain. Their dipoles take the band edge's own slope, in place of the program's estimated offset.", "known_error": "Against measurements, and as a share of their mean size, HSE06 missed the volumes of 12 dopants in Si, Ge, GaAs and diamond by 20% on average, the pressure shifts of 16 levels in Si, Ge, GaAs and InP by 19%, and the traceless dipoles of 6 defects in Si and diamond by 26%, with every clear sign right. Most of those levels' shifts are largely the band's own. No other host was checked, and so no oxide or nitride.", "definitions": "Strain and stress are positive in tension. The conventional cell's a lies along x and its b in the plane of x and y, and tensors are listed as xx, yy, zz, yz, xz and xy. The elastic dipole is minus the formation energy's slope in the strain, with the atoms' chemical potentials fixed. The relaxation volume is that energy's slope in the pressure, where 1 Å³ is 6.24 meV/GPa. It's the crystal's change of volume at a fixed number of sites. An atom's listed neighbours are only its nearest, and may leave out bonds that are over about a tenth longer. A charged defect's values depend on where its electrons go, and have the Fermi level tied to the valence band's top unless they name the conduction band. Where a strain splits either edge, dipoles and slopes take its mean, while the series takes the highest valence state and the lowest conduction one. Under biaxial strain the crystal is a film on the named plane with a free face, and under uniaxial stress a bar along the named direction with free sides, both by linear elasticity. Slopes are for the printed orientation under each equivalent plane or direction. The series takes at each sign the one that lowers the energy most, as if the defect could turn. Each charge is oriented and turned by itself, so the difference of two charges' printed slopes needn't be a level's. The values hold only for the printed form and its copies under the host's symmetry. Any form on an unlike site or along an unlike bond (basal instead of along c, or the reverse) wasn't strained, though it can lie close in energy and have slopes of the other sign.", "notes": [], "host_crystal": {"space_group": "P6_3mc", "a_b_c_Å": {"HSE06": [3.185, 3.185, 5.178], "DD-r²SCAN": [3.171, 3.171, 5.157], "r²SCAN": [3.184, 3.184, 5.184]}, "volume_per_atom_Å3": {"HSE06": 11.37, "DD-r²SCAN": 11.23, "r²SCAN": 11.38}, "bulk_modulus_GPa": {"HSE06": 199, "DD-r²SCAN": 209, "r²SCAN": 196}, "elastic_constants_in_HSE06_GPa": {"C11": 368, "C12": 134, "C13": 96, "C33": 402, "C44": 101, "C66": 117}, "band_gap_eV": {"HSE06": 3.22, "DD-r²SCAN": 3.81, "r²SCAN": 2.37}, "gap_under_pressure_meV_per_GPa": {"HSE06": 38.6, "DD-r²SCAN": 37.6, "r²SCAN": 35.7, "G₀W₀": 46.2}, "dipole_to_add_per_unit_charge_for_the_conduction_band_in_HSE06_eV": [5.9, 5.9, 11.2, 0.0, 0.0, 0.0]}, "states": [{"charge": 1, "net_spin_μB": 0, "structure_in_HSE06": {"point_group_within_0.1_Å": "m", "in_words": "One Be has 3 N at 1.70 to 1.71 Å, and lies 0.46 Å from a site of Ga, which in the perfect crystal has 4 neighbours at a mean 1.95 Å. One F has 3 Ga at 2.10 to 2.16 Å, and lies 0.21 Å from a site of N, which in the perfect crystal has 4 neighbours at a mean 1.95 Å.", "nearest_atoms_Å": ["Be 0.00 -1.24 0.43", "F 0.00 1.24 -0.43", "N 1.47 -1.69 -0.30", "N -1.47 -1.69 -0.30", "N 0.00 -0.85 2.09", "Ga -1.77 2.07 0.33", "Ga 1.77 2.07 0.33", "Ga 0.00 1.04 -2.58"]}, "Bader_charges_and_volumes_in_HSE06": "Be +1.72 e and 1.8 Å³; F -0.83 e and 13.0 Å³; the perfect host's Ga +1.69 e and 9.1 Å³; the perfect host's N -1.69 e and 13.7 Å³", "elastic_dipole_eV": {"HSE06": [-2.5, 3.1, -5.5, -2.3, 0.0, 0.0], "DD-r²SCAN": [-2.6, 3.0, -5.8, -2.3, 0.0, 0.0], "r²SCAN": [-2.2, 3.1, -5.5, -2.1, 0.0, 0.0]}, "relaxation_volume_Å3": {"HSE06": -1.3, "DD-r²SCAN": -1.4, "r²SCAN": -1.2}, "relaxation_volume_with_the_Fermi_level_at_the_conduction_band_Å3": {"HSE06": 4.8, "DD-r²SCAN": 4.6, "r²SCAN": 4.5}, "slopes_of_the_formation_energy": {"meV_per_%_of_biaxial_strain": {"(0 0 1)": {"HSE06": -32, "DD-r²SCAN": -32, "r²SCAN": -35}}, "meV_per_%_of_strain_under_uniaxial_stress": {"[1 0 0]": {"HSE06": 26, "DD-r²SCAN": 27, "r²SCAN": 23}, "[1 1 0], [0 1 0]": {"HSE06": -30, "DD-r²SCAN": -30, "r²SCAN": -29}}}}, {"charge": -1, "net_spin_μB": 0, "structure_in_HSE06": {"point_group_within_0.1_Å": "m", "in_words": "One Be has 1 F at 1.62 Å and 3 N at 1.75 to 1.83 Å, and lies 0.32 Å from a site of Ga, which in the perfect crystal has 4 neighbours at a mean 1.95 Å. One F lies between the sites, with 1 Be at 1.62 Å. A site of N, which in the perfect crystal has 4 neighbours at a mean 1.95 Å, is empty, with 2 Ga at 1.82 Å, 1 Ga at 2.13 Å and 1 Be at 2.24 Å from its middle.", "nearest_atoms_Å": ["F 0.14 -0.08 -0.42", "Be -1.00 0.58 0.52", "N -0.82 2.22 -0.06", "N -2.34 -0.40 -0.07", "Ga 2.42 0.16 0.56", "Ga 1.07 -2.19 0.56", "N -0.75 0.43 2.33", "Ga 0.81 -0.47 -2.24"]}, "Bader_charges_and_volumes_in_HSE06": "Be +1.73 e and 1.6 Å³; F -0.92 e and 11.2 Å³", "elastic_dipole_eV": {"HSE06": [2.0, -8.0, -1.4, -0.6, 1.0, -8.6], "DD-r²SCAN": [1.8, -8.6, -1.1, -0.8, 1.3, -9.0], "r²SCAN": [1.5, -8.4, -1.2, -0.6, 1.1, -8.5]}, "relaxation_volume_Å3": {"HSE06": -2.0, "DD-r²SCAN": -2.0, "r²SCAN": -2.2}, "relaxation_volume_with_the_Fermi_level_at_the_conduction_band_Å3": {"HSE06": -8.2, "DD-r²SCAN": -8.0, "r²SCAN": -7.9}, "slopes_of_the_formation_energy": {"meV_per_%_of_biaxial_strain": {"(0 0 1)": {"HSE06": 53, "DD-r²SCAN": 62, "r²SCAN": 63}}, "meV_per_%_of_strain_under_uniaxial_stress": {"[1 0 0], [0 1 0]": {"HSE06": -48, "DD-r²SCAN": -48, "r²SCAN": -44}, "[1 1 0]": {"HSE06": 150, "DD-r²SCAN": 158, "r²SCAN": 152}}}}], "levels": [{"transition": "(+1/-1)", "notes": ["In r²SCAN it lies outside the gap."], "above_the_valence_band_eV": {"HSE06": 3.08, "DD-r²SCAN": 3.34, "r²SCAN": 2.48}, "growth_of_its_distance_from_the_valence_band_meV_per_GPa": {"HSE06": -2, "DD-r²SCAN": -2, "r²SCAN": -3}, "growth_of_its_distance_from_the_conduction_band_meV_per_GPa": {"HSE06": 41, "DD-r²SCAN": 40, "r²SCAN": 39}}], "agreement_of_the_methods": "Each of the defect's volumes and slopes has 3 methods. Of the 11 that aren't close to zero, they agree on every sign, and their range is a median 8% of the largest size. They agree on the order of the charges' volumes.", "series_in_HSE06": {"hydrostatic_pressure": {"volume_change_%": [-1.5, 0.0, 1.5], "pressure_GPa": [3.09, 0.0, -2.88], "band_gap_eV": [3.341, 3.225, 3.11], "charge_+1": {"change_in_formation_energy_meV": [-29, 0, 21], "the_same_at_the_conduction_band_meV": [87, 0, -94], "mean_distance_from_Be_to_its_3_nearest_N_Å": [1.696, 1.706, 1.716], "mean_distance_from_F_to_its_3_nearest_Ga_Å": [2.106, 2.117, 2.129]}, "charge_-1": {"change_in_formation_energy_meV": [-43, 0, 31], "mean_distance_from_Be_to_its_1_nearest_F_Å": [1.613, 1.618, 1.624], "mean_distance_from_F_to_its_1_nearest_Be_Å": [1.613, 1.618, 1.624]}, "(+1/-1)_above_the_valence_band_eV": [3.077, 3.084, 3.089]}, "biaxial_strain_on_(0 0 1)": {"strain_%": [-2.0, -1.0, 0.0, 1.0, 2.0], "stress_GPa": [-9.77, -4.71, 0.0, 4.37, 8.4], "volume_change_per_unit_strain": 1.52, "band_gap_eV": [3.321, 3.282, 3.225, 3.094, 2.944], "rise_of_the_valence_top_beyond_its_mean_slope_meV": [15, 4, 0, 62, 137], "charge_+1": {"change_in_formation_energy_meV": [36, 26, 0, 19, 31], "the_same_at_the_conduction_band_meV": [132, 83, 0, -112, -250], "mean_distance_from_Be_to_its_3_nearest_N_Å": [1.69, 1.698, 1.706, 1.714, 1.723], "mean_distance_from_F_to_its_3_nearest_Ga_Å": [2.103, 2.11, 2.117, 2.125, 2.133]}, "charge_-1": {"change_in_formation_energy_meV": [-178, -71, 0, -20, -78], "mean_distance_from_Be_to_its_1_nearest_F_Å": [1.656, 1.635, 1.618, 1.603, 1.59], "mean_distance_from_F_to_its_1_nearest_Be_Å": [1.656, 1.635, 1.618, 1.603, 1.59]}, "(+1/-1)_above_the_valence_band_eV": [2.977, 3.035, 3.084, 3.064, 3.029], "notes": ["At +2%, (+1/-1) lies in the conduction band, so the charge -1 isn't stable in the gap there, though the supercell holds it."]}, "uniaxial_stress_along_[1 0 0]_unless_another_is_named": {"strain_%": [-1.0, 0.0, 1.0], "stress_GPa": [-3.15, 0.0, 3.02], "volume_change_per_unit_strain": 0.52, "band_gap_eV": [3.206, 3.225, 3.166], "rise_of_the_valence_top_beyond_its_mean_slope_meV": [39, 0, 36], "charge_+1": {"direction": ["[1 0 0]", null, "[1 1 0]"], "change_in_formation_energy_meV": [10, 0, 2], "the_same_at_the_conduction_band_meV": [-9, 0, -57], "mean_distance_from_Be_to_its_3_nearest_N_Å": [1.7, 1.706, 1.707], "mean_distance_from_F_to_its_3_nearest_Ga_Å": [2.11, 2.117, 2.117]}, "charge_-1": {"direction": ["[1 1 0]", null, "[1 0 0]"], "change_in_formation_energy_meV": [-194, 0, -86], "mean_distance_from_Be_to_its_1_nearest_F_Å": [1.623, 1.618, 1.613], "mean_distance_from_F_to_its_1_nearest_Be_Å": [1.623, 1.618, 1.613]}, "(+1/-1)_above_the_valence_band_eV": [2.982, 3.084, 3.04]}}, "run_times": ["HSE06 relaxation and search for lower states of the perfect supercell, in the DFT code (156 atoms): 30 s on one H200.", "HSE06 relaxation and search for lower states, in the DFT code, 2 runs (156 atoms): 29 to 32 s each on one H100.", "HSE06 relaxations and searches for lower states under strain of the perfect supercell, in the DFT code, 3 runs (156 atoms): 46 to 88 s each on one H200.", "HSE06 relaxations and searches for lower states under strain of the perfect supercell, in the DFT code (156 atoms): 52 s on one H100.", "HSE06 relaxations and searches for lower states under strain, in the DFT code, 2 runs (156 atoms): 188 to 198 s each on one H100.", "DD-r²SCAN relaxation and search for lower states of the perfect supercell, in the DFT code (156 atoms): 40 s on one H200.", "DD-r²SCAN relaxation and search for lower states, in the DFT code, 2 runs (156 atoms): 41 s each on one H100.", "r²SCAN relaxation and search for lower states of the perfect supercell, in the DFT code (156 atoms): 181 s on 8 vCPUs (AMD EPYC).", "r²SCAN relaxation and search for lower states, in the DFT code, 2 runs (156 atoms): 189 to 342 s each on 8 vCPUs (AMD EPYC 9755)."]}